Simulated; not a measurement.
{"property": "energy of slip along a plane", "host": "Ge", "host_structure": "diamond-cubic", "slip": "slip by 1/2[1 -1 0] on (1 1 1), in the shuffle set", "condition": "10×10²⁰ free holes per cm³", "series": ["The slip by 1/2[1 -1 0] on (1 1 1), in the shuffle set in diamond-cubic Ge, by free carriers"], "definition": "It's the generalised stacking-fault energy: the excess over the perfect crystal, for each unit of area, as the crystal above a plane slips on that below. Its highest value is the unstable fault energy, and isn't a dislocation's Peierls barrier. On the straight path the atoms and the cell relax only along the normal. Its second half mirrors its first. On the free path they also relax sideways, at right angles to the vector. No atom relaxes along the vector, and the plane keeps its smallest cell, so a lower route may exist. The carriers have a uniform background of opposite charge in place of dopants, in the neutral crystal's lattice. The smearing weakens their binding, and a deep level can draw only on the carriers of this short cell.", "method": "r²SCAN, with plane waves and PAW, in a leaning periodic cell of 14 atoms with no vacuum, and one slip plane in its 23 Å. The learned potential PET-MAD mapped 165 shifts, up to 1.4 Å to either side of the straight path, in the unstrained neutral crystal. Its lowest route gave the free path's starts. The plane waves faded out smoothly about a cutoff of 360 eV, with Gaussian smearing of 0.1 eV, and energies are taken to zero width. It was relaxed on 9×9×2 k-points, and its energy is on 20×20×5. The DFT code's search for lower electronic states ran on each final structure, and included magnetic ones. HSE06, PBEsol and LDA repeated the highest points as single points on r²SCAN's structures, at 300, 300 and 300 eV. The structures were scaled by 1.000 for PBEsol and 0.991 for LDA, which brings the pure host to that functional's own volume. HSE06 took the coarser mesh, and its energies add r²SCAN's change from that to the finer one. There is no spin–orbit coupling, and no vibration or temperature. Neighbours are listed out to 3.00 Å, or to 1.22 times the nearest one's distance if that is more.", "known_errors": "The energy of slip hasn't been checked against measurements. Cells half as long again moved six curves' tops by 0.3% on average. A search on a wider grid, with about four times the points, found no lower unbroken path for any of 20 curves drawn at random. The effect of strain or of carriers hasn't been checked against measurements.", "geometry_r2SCAN": {"vector_in_the_printed_cells_ang": [2.007, -3.476, 0.0], "its_length_ang": 4.014, "gap_between_the_atomic_planes_ang": 2.458}, "straight_path": {"highest_energy_mJ_per_m2": {"r2SCAN": 1511, "HSE06": 1575, "PBEsol": 1219, "LDA": 1267}, "agreement": "The methods agree on the sign. They span 356, or 26% of their mean size.", "its_share_of_the_vector": 0.5, "steepest_slope_r2SCAN_GPa": 13.21, "curve_r2SCAN": {"share_of_the_vector": [0.071, 0.143, 0.214, 0.286, 0.357, 0.429, 0.5], "energy_mJ_per_m2": [41.4, 166, 376, 672, 1036, 1370, 1511], "restoring_stress_GPa": [2.85, 5.82, 8.86, 11.71, 13.21, 8.88, 0.0], "expansion_along_the_normal_ang": [0.01, 0.0, -0.03, -0.04, -0.04, 0.04, 0.06], "shortest_distance_across_the_plane_ang": ["Ge–Ge 2.46", "Ge–Ge 2.48", "Ge–Ge 2.52", "Ge–Ge 2.59", "Ge–Ge 2.69", "Ge–Ge 2.86", "Ge–Ge 3.05"]}, "at_the_highest_point_r2SCAN": {"on_the_coarser_mesh_mJ_per_m2": 1505, "nearest_inequivalent_atoms": [{"element": "Ge", "height_ang": -5.35, "neighbours_ang": "3 Ge at 2.456, 1 Ge at 2.464", "bader_charge_e": 0.02}, {"element": "Ge", "height_ang": -4.54, "neighbours_ang": "3 Ge at 2.456, 1 Ge at 2.481", "bader_charge_e": 0.02}, {"element": "Ge", "height_ang": -2.06, "neighbours_ang": "1 Ge at 2.481, 3 Ge at 2.490", "bader_charge_e": 0.04}, {"element": "Ge", "height_ang": -1.15, "neighbours_ang": "3 Ge at 2.490", "bader_charge_e": 0.01}], "cell_ang": [[4.014, 0.0, 0.0], [2.007, 3.476, 0.0], [-1.004, -0.579, 23.001]], "atoms_ang": ["Ge 0.000 0.000 1.197", "Ge 2.007 1.159 2.013", "Ge 2.007 1.159 4.478", "Ge 4.014 2.317 5.291", "Ge 4.014 2.317 7.772", "Ge 0.000 0.000 8.683", "Ge 3.011 1.738 10.973", "Ge 5.018 2.897 11.884", "Ge 5.018 2.897 14.365", "Ge 1.004 0.579 15.178", "Ge 1.004 0.579 17.643", "Ge 3.011 1.738 18.459", "Ge 3.011 1.738 20.920", "Ge 5.018 2.897 21.737"]}}, "free_path": {"highest_energy_mJ_per_m2": {"r2SCAN": 1448, "HSE06": 1516, "PBEsol": 1152, "LDA": 1195}, "agreement": "The methods agree on the sign. They span 364, or 27% of their mean size.", "its_share_of_the_vector": 0.5, "curve_r2SCAN": {"share_of_the_vector": [0.071, 0.143, 0.214, 0.286, 0.357, 0.429, 0.5, 0.571, 0.643, 0.714, 0.786, 0.857, 0.929], "energy_mJ_per_m2": [41.4, 165, 374, 665, 1018, 1323, 1448, 1323, 1018, 665, 374, 165, 41.4], "restoring_stress_GPa": [2.86, 5.77, 8.73, 11.43, 12.46, 7.92, 0.0, -7.92, -12.46, -11.43, -8.73, -5.77, -2.86], "expansion_along_the_normal_ang": [0.01, 0.0, -0.03, -0.04, -0.04, 0.01, 0.01, 0.01, -0.04, -0.04, -0.03, 0.0, 0.01], "move_to_the_side_ang": [-0.01, -0.04, -0.07, -0.13, -0.25, -0.43, -0.53, -0.43, -0.25, -0.13, -0.07, -0.04, -0.01], "shortest_distance_across_the_plane_ang": ["Ge–Ge 2.46", "Ge–Ge 2.48", "Ge–Ge 2.52", "Ge–Ge 2.58", "Ge–Ge 2.68", "Ge–Ge 2.83", "Ge–Ge 3.01", "Ge–Ge 2.83", "Ge–Ge 2.68", "Ge–Ge 2.58", "Ge–Ge 2.52", "Ge–Ge 2.48", "Ge–Ge 2.46"]}, "at_the_highest_point_r2SCAN": {"on_the_coarser_mesh_mJ_per_m2": 1441, "nearest_inequivalent_atoms": [{"element": "Ge", "height_ang": -5.33, "neighbours_ang": "3 Ge at 2.457, 1 Ge at 2.464", "bader_charge_e": 0.02}, {"element": "Ge", "height_ang": -4.51, "neighbours_ang": "3 Ge at 2.457, 1 Ge at 2.476", "bader_charge_e": 0.02}, {"element": "Ge", "height_ang": -2.04, "neighbours_ang": "1 Ge at 2.459, 1 Ge at 2.476, 2 Ge at 2.510", "bader_charge_e": 0.04}, {"element": "Ge", "height_ang": -1.12, "neighbours_ang": "1 Ge at 2.459, 2 Ge at 2.510", "bader_charge_e": 0.01}, {"element": "Ge", "height_ang": 2.04, "neighbours_ang": "1 Ge at 2.458, 1 Ge at 2.476, 2 Ge at 2.510", "bader_charge_e": 0.04}], "cell_ang": [[4.014, 0.0, 0.0], [2.007, 3.476, 0.0], [-1.459, -0.842, 22.955]], "atoms_ang": ["Ge -0.024 -0.014 1.221", "Ge 1.983 1.145 2.039", "Ge 2.006 1.158 4.503", "Ge 4.014 2.317 5.320", "Ge 3.896 2.250 7.792", "Ge -0.149 -0.086 8.710", "Ge 2.663 1.538 10.946", "Ge 4.638 2.678 11.865", "Ge 4.521 2.610 14.337", "Ge 0.508 0.293 15.154", "Ge 0.533 0.308 17.618", "Ge 2.541 1.467 18.436", "Ge 2.536 1.464 20.896", "Ge 4.544 2.623 21.715"]}}, "perfect_crystal_r2SCAN": {"space_group": "Fd-3m (227)", "unstrained_cell_to_which_the_indices_refer": {"a_ang": 5.677, "b_ang": 5.677, "c_ang": 5.677, "alpha": 90.0, "beta": 90.0, "gamma": 90.0}, "bulk_modulus_at_fixed_shape_and_sites_GPa": 72, "unstrained_gap_eV": 0.36, "atoms": [{"element": "Ge", "neighbours_ang": "4 Ge at 2.458", "bader_charge_e": 0.02}]}, "run_times": ["r²SCAN relaxation of the perfect crystal, in the DFT code (2 atoms): 8 s on 8 vCPUs (AMD EPYC).", "a search of paths of slip on the learned potential PET-MAD (8 atoms): 25 s on 16 vCPUs (AMD EPYC).", "r²SCAN single points of the perfect crystal, in the DFT code (14 atoms): 109 s on 8 vCPUs (AMD EPYC 9755).", "r²SCAN relaxations and single points along a slip, in the DFT code, 3 runs (14 atoms): 257 to 4,682 s each on 16 vCPUs (AMD EPYC 9755).", "HSE06 single points on r²SCAN's structures, in the DFT code (14 atoms): 704 s on 16 vCPUs (AMD EPYC 9755).", "PBEsol search for the perfect crystal's volume, in the DFT code (2 atoms): 3 s on 8 vCPUs (AMD EPYC).", "PBEsol single points on r²SCAN's structures, in the DFT code (14 atoms): 154 s on 16 vCPUs (AMD EPYC 9755).", "LDA search for the perfect crystal's volume, in the DFT code (2 atoms): 4 s on 8 vCPUs (AMD EPYC).", "LDA single points on r²SCAN's structures, in the DFT code (14 atoms): 200 s on 16 vCPUs (AMD EPYC 9755)."]}